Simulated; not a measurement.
{"film": "amorphous In–Ga–Zn oxide (In:Ga:Zn = 5:1:3)", "defect": "two H in an oxygen vacancy", "series": "Pairs of H in oxygen vacancies in amorphous In–Ga–Zn oxide (In:Ga:Zn = 5:1:3), from site to site", "method": "Plane-wave PAW DFT in our DFT code, at the one k-point (¼, ¼, ¼) and at the film's own fixed lattice. r²SCAN found the structures, with the middle of a smooth cutoff at 330 eV in the searches and then at 540 eV. HSE06, DD-PBE0 and HISS are single points at those structures, at 510 eV. DD-PBE0 has 1/ε∞ = 0.255 of exact exchange, by the film's calculated ε∞, and HISS is a double range-separated hybrid. An even number of electrons was relaxed without spin, and then tested for a lower magnetic state in r²SCAN, but in the hybrids only at saddles with a narrow gap. \"HSE06, relaxed\" is no single point, but has each structure converged again in HSE06. At each charge DFT relaxed starting structures about the site, and for a full shell that stayed there a learned potential proposed more. The lowest form at the site was taken, which needn't be the lowest in the cell. Where hops were searched, it then settled, step by step, into any lower minimum that it reaches with its electrons kept, either over less than 0.2 eV or, if that minimum is no hop away, by a way no higher than its lowest hop. Values are for the settled form unless they say otherwise. At charge 0 only forms with both H on metals were searched, and others may lie lower. At +2, which was searched less widely, the pair is H₂, or one H on metal with a hydroxyl near it. A hop moves an O or H by over 1.5 Å to another site, or changes what an H is bonded to. It keeps any trapped electrons at every minimum and saddle on its way, and in r²SCAN has a barrier back of at least 0.15 eV. Its barrier is r²SCAN's highest saddle over the start, with no zero-point energy or correction for images. Where it has several, those within 0.1 eV of that one were tested too, and some lower ones, as where its prefactor is large. Its rate adds the waiting time over any of them that lengthens the wait by a quarter or more in some method. An untested one may still be the slowest. A rate is along that one way, and counts no time in any minimum but the start. A hop's end may fall further. A single hop may be undone, so these aren't the activation energies of diffusion. Climbing-image nudged elastic bands (NEBs) ran towards the likeliest neighbouring minima. A saddle was sought at each hump, and any that converged was relaxed down both sides, until saddles, or NEBs with no hump, joined the two ends, or a few rounds had run. The lowest hops found are given, with each sort of end in turn. Rates are from harmonic transition-state theory with quantum modes and no thermal expansion, times Skodje and Truhlar's tunnelling factor for a parabolic barrier. A prefactor is one saddle's rate divided by exp(−barrier/kT), so it includes the zero-point energy, which the barrier leaves out. Every method's rate has r²SCAN's prefactor, in which any other mode within 15 cm⁻¹ of zero counts as 15. The modes are the whole cell's, at the lower cutoff. Structures and charges are r²SCAN's. In, Ga and Zn count as bonded to O within 2.65, 2.35 and 2.5 Å, and to H within 2.45, 2.2 and 2.25. A bond to O is broken or made if it passes that by 0.15 Å on both sides. Coordinates are in Å from the O, the vacant site, the H or the middle of two H.", "film's_making": "The film is modelled by 6 cubic, periodic and stoichiometric cells of 168 atoms, with no surface and no hydrogen of their own. A learned potential cooled each from a melt, at 10 K/ps from 1,900 to 700 K, at no pressure. 2 more of this film's cells were dropped for beginning to crystallise. r²SCAN relaxed the cells to zero pressure, though a cube keeps a shear stress of about 1 GPa, and aged them: it put a vacancy (neutral, and +2) or a proton at each O, or a hydride beside each metal atom, relaxed, undid that and relaxed again, and kept any form that was over 0.04 eV lower with no O–O or metal–metal bond. A wider search can still find lower ones. A sputtered or ALD film isn't made so, and its structure may differ.", "known_errors": "At 34 sites r²SCAN's search was repeated with twice the effort and another seed. Of their 50 lowest barriers, 37 stayed within 0.05 eV. The rest moved by a median of 24%, and three several-fold, mostly as the defect began in another form. At the full cutoff and with opposite finite differences, 12 hops' r²SCAN prefactors moved by 0.08 of a decade (root mean square; 20%), but the harmonic approximation itself wasn't tested. Converged again in cells eight times as large, in r²SCAN at the lower cutoff, 61 barriers moved by 0.10 eV (root mean square; 12% of their mean), and most where the defect rearranges the film widely. Nine more had saddles whose filled level lay over r²SCAN's conduction edge or within 0.3 eV of it, and at least four of those ionised. Even with their electrons kept at the defect, the nine fell by 25% on average (17% in HSE06 at those structures), and two by over 75%. At the same structures, 31 r²SCAN barriers differed in VASP by 0.05 eV (root mean square; 6%). Against the RPA at the same structures, 36 barriers of defects with H were on average 12% lower in r²SCAN, and 7 to 8% in HSE06 and DD-PBE0, while HISS's scattered by 12%. For 24 of bare vacancies, the root mean square difference was 5% in HSE06 and DD-PBE0, 10% in r²SCAN and 14% in HISS.", "lab_check": "We found no measured barrier or rate that is known to be this defect's, so these values are unchecked. Models of films' anneals and transistors' drift that were built on like calculations have missed their tests against measurements.", "cell": {"atoms": "In40 Ga8 Zn24 O96", "side_Å": 12.97, "film's_density_g/cm³": 6.31}, "site": "cell 2, site 94 (In3Zn), an O that was chosen at random, apart from its cell's others", "charges": [{"charge": "0", "start": {"vacant_O_site_in_the_perfect_film": {"its_metals_(and_how_many_O_each_has)": "In at 2.07 Å (6 O), Zn at 2.15 Å (5 O), In at 2.23 Å (6 O), In at 2.34 Å (6 O)", "Bader_charge_e": -1.27, "electron's_potential_energy_over_the_mean_at_O_eV": 0.31}, "hydrogen_is": "two H on metals", "hydrogen": [{"nearest_O_Å": 2.791, "its_metals": "In at 1.79 Å (5 O), In at 2.38 Å (5 O)", "other_H_Å": 3.156, "Bader_charge_e": -0.42}, {"nearest_O_Å": 2.588, "its_metals": "Zn at 1.74 Å (3 O), In at 1.89 Å (5 O)", "other_H_Å": 3.156, "Bader_charge_e": -0.43}]}, "search": "31 relaxations at neighbouring places, 12 NEBs and 9 saddles", "ionising": "It can give electrons to the conduction band, as it becomes one H on metal and a hydroxyl. In r²SCAN the lowest such way found has its top 1.19 eV over the start. That is only an upper bound, and has no rate, since the band lies well over its true edge at this k-point.", "hops": [{"hop": "H moves among the metals", "saddles_on_the_way": 1, "H_moves_Å": [0.58, 2.92], "film's_change": {"furthest_move": "In by 1.49 Å", "move_over_0.5_Å": "1 In, 3 Zn and 7 O", "bonds_broken": "4 In–O and 3 Zn–O", "bonds_made": "4 In–O and 4 Zn–O"}, "saddle": {"its_unstable_mode_moves_most": "H", "hydrogen": [{"nearest_O_Å": 2.725, "its_metals": "In at 1.82 Å (5 O), In at 1.97 Å (5 O)", "other_H_Å": 2.349, "Bader_charge_e": -0.41}, {"nearest_O_Å": 2.51, "its_metals": "Zn at 1.63 Å (3 O), In at 2.41 Å (5 O)", "other_H_Å": 2.349, "Bader_charge_e": -0.46}], "atoms_within_3.5_Å_of_the_moving_H_xyz": "H 0.00 0.00 0.00; Zn -0.19 -1.01 1.26; H 1.18 -0.85 -1.85; In -1.53 1.83 -0.32; O -2.32 0.31 0.91; O -1.68 0.42 -1.89; In -2.29 -1.19 -0.59; O 0.43 -0.03 2.78; In 0.30 0.58 -2.88; O 1.02 -2.59 1.06; In 1.11 -2.54 -1.17; O 1.08 2.37 -1.80; O -1.82 -2.36 1.19; Zn -0.88 1.44 2.76; O -0.89 2.92 1.40; O 3.07 0.03 1.45; O -1.22 -2.80 -1.53", "imaginary_wavenumber_cm⁻¹": 66}, "end": {"hydrogen_is": "two H on metals", "hydrogen": [{"nearest_O_Å": 2.691, "its_metals": "In at 1.87 Å (5 O), In at 1.96 Å (5 O)", "other_H_Å": 2.231, "Bader_charge_e": -0.42}, {"nearest_O_Å": 2.588, "its_metals": "Zn at 1.63 Å (3 O), In at 2.06 Å (5 O), In at 2.42 Å (5 O)", "other_H_Å": 2.231, "Bader_charge_e": -0.48}]}, "end_over_the_start_eV": {"r²SCAN": 0.32, "HSE06": 0.31, "DD-PBE0": 0.31, "HISS": 0.17, "HSE06, relaxed": 0.31}, "barrier_eV": {"r²SCAN": 0.62, "HSE06": 0.66, "DD-PBE0": 0.65, "HISS": 0.58, "HSE06, relaxed": 0.65}, "barrier's_range_across_methods": {"eV": 0.07, "percent_of_their_mean": 11}, "zero-point_change_eV": 0.02, "rates": {"100 °C": {"prefactor_THz": 12.0, "log10_of_the_rate_per_second": {"r²SCAN": 4.7, "HSE06": 4.2, "DD-PBE0": 4.2, "HISS": 5.2, "HSE06, relaxed": 4.3}, "range_in_decades": 1.0, "H's_rate_over_D's": 1.0}, "250 °C": {"prefactor_THz": 15.0, "log10_of_the_rate_per_second": {"r²SCAN": 7.2, "HSE06": 6.9, "DD-PBE0": 6.9, "HISS": 7.5, "HSE06, relaxed": 6.9}, "range_in_decades": 0.7, "H's_rate_over_D's": 1.0}, "400 °C": {"prefactor_THz": 17.0, "log10_of_the_rate_per_second": {"r²SCAN": 8.6, "HSE06": 8.3, "DD-PBE0": 8.3, "HISS": 8.9, "HSE06, relaxed": 8.4}, "range_in_decades": 0.5, "H's_rate_over_D's": 1.0}}}, {"hop": "H moves among the metals", "saddles_on_the_way": 1, "H_moves_Å": [0.1, 3.5], "film's_change": {"furthest_move": "O by 0.90 Å", "move_over_0.5_Å": "2 O, 1 In and 1 Zn", "bonds_broken": "1 Zn–O", "bonds_made": "1 In–O"}, "saddle": {"its_unstable_mode_moves_most": "H", "hydrogen": [{"nearest_O_Å": 2.862, "its_metals": "In at 1.80 Å (5 O), In at 2.23 Å (5 O)", "other_H_Å": 4.482, "Bader_charge_e": -0.42}, {"nearest_O_Å": 2.068, "its_metals": "Zn at 1.58 Å (3 O)", "other_H_Å": 4.482, "Bader_charge_e": -0.4}], "atoms_within_3.5_Å_of_the_moving_H_xyz": "H 0.00 0.00 0.00; Zn 1.50 0.23 -0.44; O -1.84 -0.24 0.91; Zn -0.61 0.87 2.11; In -1.82 -1.21 -1.16; O 0.99 1.94 -1.45; O 2.31 -0.30 1.25; O -0.14 -0.85 -2.62; In -0.70 1.28 -2.58; O -0.12 -0.76 3.04; Zn -1.60 -1.77 2.12; O -2.53 0.60 -1.93; In 1.54 -1.94 2.20; O 2.95 -0.37 -1.57", "imaginary_wavenumber_cm⁻¹": 407}, "end": {"hydrogen_is": "two H on metals", "hydrogen": [{"nearest_O_Å": 2.874, "its_metals": "In at 1.84 Å (5 O), In at 2.15 Å (5 O)", "other_H_Å": 6.686, "Bader_charge_e": -0.43}, {"nearest_O_Å": 2.534, "its_metals": "Zn at 1.61 Å (3 O), In at 1.93 Å (6 O)", "other_H_Å": 6.686, "Bader_charge_e": -0.45}]}, "end_over_the_start_eV": {"r²SCAN": -0.77, "HSE06": -0.79, "DD-PBE0": -0.8, "HISS": -0.91, "HSE06, relaxed": -0.8}, "barrier_eV": {"r²SCAN": 0.63, "HSE06": 0.6, "DD-PBE0": 0.6, "HISS": 0.54, "HSE06, relaxed": 0.6}, "barrier's_range_across_methods": {"eV": 0.08, "percent_of_their_mean": 14}, "zero-point_change_eV": -0.01, "rates": {"100 °C": {"prefactor_THz": 17.0, "log10_of_the_rate_per_second": {"r²SCAN": 4.8, "HSE06": 5.2, "DD-PBE0": 5.2, "HISS": 5.9, "HSE06, relaxed": 5.2}, "range_in_decades": 1.1, "H's_rate_over_D's": 1.5}, "250 °C": {"prefactor_THz": 18.0, "log10_of_the_rate_per_second": {"r²SCAN": 7.2, "HSE06": 7.5, "DD-PBE0": 7.5, "HISS": 8.0, "HSE06, relaxed": 7.5}, "range_in_decades": 0.8, "H's_rate_over_D's": 1.4}, "400 °C": {"prefactor_THz": 19.0, "log10_of_the_rate_per_second": {"r²SCAN": 8.6, "HSE06": 8.8, "DD-PBE0": 8.8, "HISS": 9.2, "HSE06, relaxed": 8.8}, "range_in_decades": 0.6, "H's_rate_over_D's": 1.3}}}, {"hop": "from two H on metals to one H on metal and a hydroxyl", "saddles_on_the_way": 1, "H_moves_Å": [0.11, 2.05], "film's_change": {"furthest_move": "O by 0.38 Å", "bonds_broken": "1 In–O"}, "saddle": {"its_unstable_mode_moves_most": "H", "hydrogen": [{"nearest_O_Å": 2.794, "its_metals": "In at 1.78 Å (5 O)", "other_H_Å": 4.249, "Bader_charge_e": -0.42}, {"nearest_O_Å": 1.429, "next_O_Å": 2.85, "between_those_O_Å": 3.61, "nearest_O's_metals": "Zn at 1.95 Å (5 O), Zn at 2.01 Å (4 O), Zn at 2.02 Å (4 O)", "its_metals": "Zn at 1.94 Å (3 O), In at 1.99 Å (4 O)", "other_H_Å": 4.249, "Bader_charge_e": -0.09}], "atoms_within_3.5_Å_of_the_moving_H_xyz": "H 0.00 0.00 0.00; O -1.00 0.37 0.95; Zn 1.81 0.38 -0.59; In -0.89 -1.07 -1.42; Zn -1.04 -1.33 2.03; Zn 0.11 1.30 2.35; O 2.60 0.13 1.16; O -1.97 0.70 -1.94; Zn -2.80 0.75 0.32; O 1.38 2.13 -1.47; O -1.79 -2.53 -0.18; O 0.52 -0.49 -3.06; In -0.28 1.60 -2.71; O 0.42 -0.49 3.10; In 2.07 -1.61 2.16; O 0.19 -2.87 1.93", "imaginary_wavenumber_cm⁻¹": 1286}, "end": {"hydrogen_is": "one H on metal and a hydroxyl", "hydrogen": [{"nearest_O_Å": 2.778, "its_metals": "In at 1.77 Å (5 O)", "other_H_Å": 4.757, "Bader_charge_e": -0.41}, {"nearest_O_Å": 0.986, "next_O_Å": 2.68, "between_those_O_Å": 3.05, "nearest_O's_metals": "Zn at 2.00 Å (5 O), Zn at 2.06 Å (4 O), Zn at 2.11 Å (4 O)", "other_H_Å": 4.757, "Bader_charge_e": 0.48}], "trapped_electrons": {"of_the_highest_filled_level": "In with 4 O has 17% (and gains 0.68 e), Zn with 3 O has 11% (and gains 0.26 e)", "closest_of_those_metals": "In–Zn at 3.07 Å, against 4.22 in the perfect film"}}, "end_over_the_start_eV": {"r²SCAN": 0.29, "HSE06": 0.19, "DD-PBE0": 0.22, "HISS": 0.42, "HSE06, relaxed": 0.19}, "barrier_eV": {"r²SCAN": 0.93, "HSE06": 0.96, "DD-PBE0": 0.98, "HISS": 1.19, "HSE06, relaxed": 0.96}, "barrier's_range_across_methods": {"eV": 0.25, "percent_of_their_mean": 25}, "zero-point_change_eV": -0.08, "rates": {"100 °C": {"prefactor_THz": 540.0, "log10_of_the_rate_per_second": {"HSE06": 1.8, "DD-PBE0": 1.5, "HISS": -1.3, "HSE06, relaxed": 1.8}, "range_in_decades": 3.1, "H's_rate_over_D's": 4.0}, "250 °C": {"prefactor_THz": 170.0, "log10_of_the_rate_per_second": {"HSE06": 5.0, "DD-PBE0": 4.8, "HISS": 2.8, "HSE06, relaxed": 5.0}, "range_in_decades": 2.2, "H's_rate_over_D's": 2.2}, "400 °C": {"prefactor_THz": 120.0, "log10_of_the_rate_per_second": {"HSE06": 6.9, "DD-PBE0": 6.7, "HISS": 5.2, "HSE06, relaxed": 6.9}, "range_in_decades": 1.7, "H's_rate_over_D's": 1.8}}, "notes": ["At the saddle, in r²SCAN, the highest filled level lies over the conduction edge or within 0.3 eV of it, so in a larger cell the band may take its electrons.", "At the end, in r²SCAN, the highest filled level lies over the conduction edge or within 0.3 eV of it, so in a larger cell the band may take its electrons."]}]}], "note_on_the_runs": "A run of rough relaxations has up to four, with the time of all and the steps of the longest.", "run_times": ["rough r²SCAN relaxations of a search, in our DFT code, 8 runs (169 atoms): 287 to 710 s each on 8 vCPUs (AMD EPYC).", "rough r²SCAN bands, with their saddles and descents, in our DFT code, 12 runs (169 atoms): 225 to 1,735 s each on 8 vCPUs (AMD EPYC).", "r²SCAN saddle search and single point, in our DFT code, 4 runs (169 atoms): 309 to 446 s each on 8 vCPUs (AMD EPYC).", "single points in HSE06, DD-PBE0, HISS, with the search for lower states, in our DFT code, 6 runs (169 atoms): 48 to 96 s each on one H200.", "HSE06 saddle search and single point, in our DFT code, 3 runs (169 atoms): 33 to 42 s each on one H200.", "r²SCAN relaxation and single point, in our DFT code, 3 runs (169 atoms): 249 to 348 s each on 8 vCPUs (AMD EPYC).", "HSE06 relaxation and single point, in our DFT code, 3 runs (169 atoms): 32 to 40 s each on one H200.", "the whole cell's rough r²SCAN force constants, by finite differences, in our DFT code, 4 runs (169 atoms): 177 to 222 s each on one H200."]}